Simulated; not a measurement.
{"material": "Pm-3m PrMg(111) on P-6m2 InSe(0001)", "family": "metals on semiconductors and insulators", "design": {"substrate": "InSe P-6m2", "film": "PrMg", "fit": 1}, "method": "One abrupt interface between two stoichiometric slabs in vacuum, at 0 K, with the film strained to the substrate. Indices are on the axes of each space group's standard setting. Each crystal was relaxed beforehand in r²SCAN+rVV10 in VASP. The learned potential PET-MAD ranked its faces and endings, and with D3 chose the arrangement, and but for magnetic metals and some other magnets set the film's thinning and inner displacements and each slab's far face, which DFT holds as they are. r²SCAN+rVV10 in our DFT code (PAW, 480 eV, dipole correction) relaxed up to 6 Å on each side of the interface, and the same atoms of each slab alone, for up to three pairs of endings. The values are those of the pair with the highest work of separation less the cost of its two cuts, which is the potential's less what the bare slabs gain in DFT. Band edges are those of the unstrained bulk crystals in HSE06, plus any spin–orbit shift from r²SCAN in VASP, lined up by the atoms' potentials in each slab's middle, and followed to the interface along any field there.", "check_against_measurements": {"summary": "The barriers were compared with published measurements on 249 pairs, whatever face was measured and with a pair's two barriers related by its measured gap, and were 0.45 eV off for electrons and 0.53 for holes (root mean square), with the largest misses on wide gaps. Their differences between two substrates under one metal beat predicting none, though for electrons only narrowly without the gaps of over 5 eV, but those between two metals on one substrate didn't: they were 0.44 eV off against 0.38, though 70% of those measured at 0.2 eV or more had the right sign. The works were compared with those of 62 pairs, mostly from liquid drops on ceramics or glass and then raised by 28% (the median by which the solid metals' calculated surface energies exceed their liquids' measured surface tensions), and were 0.76 J/m² too high on average, most of all on nitrides, SiC and diamond, and their differences were worse than predicting none (1.04 against 0.54 J/m²). The dipole is unchecked. Where two metals' barriers were calculated to differ by 0.65 eV or more, the measured difference was typically a third of that, so a ranking of metals is the calculation's, and may not hold in real contacts. The 25 electron barriers that were calculated at 0.6 eV or less, with 1.5 eV or more for holes, were 0.5 eV too low on average. About a fifth of the library was added after this comparison: most of its magnets, ordered alloys and semimetals, every crystal of over 24 atoms, and those with Pr, Nd or a noble gas. Eleven electron barriers with those metals, seven of them Cr's, were then 0.77 eV off, or 0.43 without Cr on BN, which was 2.2 eV too low. Three more were stopped unfinished.", "properties": {"electron barrier": {"bar": "missed, with an error in a change of substrate of 0.63 eV, against a bar of 0.40 and 1.31 for predicting no change", "least_change_taken_as_resolved": "0.65 eV"}, "hole barrier": {"bar": "missed, with an error in a change of substrate of 0.80 eV, against a bar of 0.40 and 1.71 for predicting no change", "least_change_taken_as_resolved": "0.8 eV"}}, "failed": {"a barrier's change between two metals on one substrate": "an error of 0.44 eV, against a bar of 0.40 and 0.38 for predicting no change", "work of separation": "an error in a change of 1.04 J/m², against a bar of 0.45 and 0.54 for predicting no change"}}, "known_limit": "Against measurements of liquid metals on crystals with a gap, this method's works of separation did worse than predicting no change. They are those of ideal, clean faces, and can be many times the measured ones, above all on diamond, SiC and nitrides.", "warnings": ["The 4f electrons of Pr are held in the core, as for a trivalent atom, by pslibrary's PAW files with an added f projector that was set by agreement with VASP.", "Nothing tests how far the two crystals would react in time, or whether this interface could be grown. Other faces, endings or oxygen contents can give very different values."], "caution": "Some of these results are doubtful; see the notes after them.", "substrate": {"formula": "InSe", "space_group": "P-6m2", "lattice_lengths_A": [4.026, 4.026, 16.891], "face": "(0001)", "cells_in_the_ending": 1, "outer_planes_before_relaxing": "Se, In at 1.3 Å", "on_the_relaxed_bare_face": "each element's outermost atom lies at a depth of 0.0 Å for Se and 1.3 Å for In", "hse06_gap_eV": 1.1, "r2scan_rvv10_gap_without_spin_orbit_coupling_eV": 0.79, "spin_orbit_coupling_included": true, "bare_ionisation_energy_eV": 5.66, "bare_electron_affinity_eV": 4.56}, "film": {"formula": "PrMg", "space_group": "Pm-3m", "lattice_lengths_A": [3.909, 3.909, 3.909], "face": "(111)", "cells_in_the_ending": 1, "outer_planes_before_relaxing": "Mg, Pr at 1.1 Å, Mg at 2.3 Å", "on_the_relaxed_bare_face": "each element's outermost atom lies at a depth of 0.0 Å for Mg and 1.1 Å for Pr", "note": "The lattice lengths are the unstrained crystal's, and the bare levels the strained film's.", "bare_work_function_eV": 3.48}, "fit": "4 cells of PrMg(111) on 7 of InSe(0001), with [1-10] along [5-4-10], in 98.3 Å² and 160 atoms; the film is strained by −3.7% and −3.7% in the plane and +1.9% along its normal", "values": {"electron_barrier_eV": 0.53, "hole_barrier_eV": 0.57, "work_of_separation_J_per_m2": 1.37, "shortest_distance_across_A": 2.58, "interface_dipole_eV": -1.61}, "standard_errors": {}, "definitions": {"electron_barrier_eV": "The substrate's conduction edge less the Fermi level.", "hole_barrier_eV": "The Fermi level less the substrate's valence edge.", "work_of_separation_J_per_m2": "The energy to part the interface into two relaxed slabs, with the film still strained.", "shortest_distance_across_A": "The shortest distance between an atom of the substrate and one of the film.", "interface_dipole_eV": "How far joining raises the film's levels against the substrate's, from where a common vacuum level puts them."}, "search": ["the learned potential PET-MAD, with D3's dispersion, relaxed 32 placings of 2 pairs of endings, and has a work of separation of 1.50 J/m² for this one", "InSe ends, before relaxing and in one cell of its face, in Se, In at 1.3 Å", "PrMg ends, before relaxing and in one cell of its face, in Mg, Pr at 1.1 Å, Mg at 2.3 Å", "the potential has no spin, and was given La in place of Pr"], "other_endings": [], "bonding": "shortest distance across 2.58 Å (Mg–Se, the film's atom first); contacts within 1.17 times their covalent radii and 0.7 Å of both atoms' shortest: Mg–Se 13.2 per nm² at 2.58–2.85 Å, Pr–Se 9.2 per nm² at 2.89–3.29 Å", "structure": {"cell_A": [[-2.013, 10.46, 0.0], [-8.052, -6.973, 0.0], [0.0, 0.0, 60.48]], "symbols": "Se In In Se Se In In Se Se In In Se Se In In Se Se In In Se Se In In Se Se In In Se Se In In Se Se In In Se Se In In Se Se In In Se Se In In Se Se In In Se Se In In Se Se In In Se Se In In Se Se In In Se Se In In Se Se In In Se Se In In Se Se In In Se Se In In Se Se In In Se Se In In Se Se In In Se Se In In Se Se In In Se Se In In Se Pr Mg Pr Mg Pr Mg Pr Mg Pr Mg Pr Mg Pr Mg Pr Mg Pr Mg Pr Mg Pr Mg Pr Mg Pr Mg Pr Mg Pr Mg Pr Mg Pr Mg Pr Mg Pr Mg Pr Mg Pr Mg Pr Mg Pr Mg Pr Mg", "substrate_atoms": 112, "positions_from_the_learned_potential_A": [[-6.03, -3.48, 7.47], [-6.03, -1.16, 8.74], [-6.04, -1.16, 11.53], [-6.04, -3.49, 12.8], [-4.03, -2.32, 15.92], [-6.04, -3.49, 17.19], [-6.04, -3.49, 19.98], [-4.03, -2.32, 21.25], [-6.04, -3.49, 24.37], [-6.04, -1.16, 25.64], [-6.04, -1.16, 28.42], [-6.04, -3.49, 29.69], [-4.03, -2.32, 32.81], [-6.06, -3.48, 34.12], [-5.78, -3.03, 36.95], [-5.46, -2.52, 39.93], [-8.05, 0.01, 7.47], [-8.05, 2.33, 8.74], [-8.05, 2.32, 11.53], [-8.05, -0.0, 12.8], [-6.04, 1.16, 15.92], [-8.05, -0.0, 17.19], [-8.05, -0.0, 19.98], [-6.04, 1.16, 21.25], [-8.05, -0.0, 24.37], [-8.05, 2.32, 25.64], [-8.05, 2.32, 28.42], [-8.05, -0.0, 29.69], [-6.04, 1.16, 32.81], [-8.06, 0.01, 34.08], [-7.26, -0.58, 36.73], [-7.57, 1.21, 38.78], [-4.02, 0.01, 7.47], [-4.02, 2.33, 8.74], [-4.03, 2.32, 11.53], [-4.03, -0.0, 12.8], [-2.01, 1.16, 15.92], [-4.03, -0.0, 17.19], [-4.03, -0.0, 19.98], [-2.01, 1.16, 21.25], [-4.03, -0.0, 24.37], [-4.03, 2.32, 25.64], [-4.03, 2.32, 28.42], [-4.03, -0.0, 29.69], [-2.01, 1.16, 32.81], [-4.02, 0.03, 34.05], [-4.07, -0.53, 36.8], [-3.49, 0.63, 39.21], [-6.03, 3.49, 7.47], [-6.03, 5.82, 8.74], [-6.04, 5.81, 11.53], [-6.04, 3.49, 12.8], [-4.03, 4.65, 15.92], [-6.04, 3.49, 17.19], [-6.04, 3.49, 19.98], [-4.03, 4.65, 21.25], [-6.04, 3.49, 24.37], [-6.04, 5.81, 25.64], [-6.04, 5.81, 28.42], [-6.04, 3.49, 29.69], [-4.03, 4.65, 32.81], [-6.07, 3.48, 34.05], [-7.0, 3.25, 36.84], [-5.18, 4.54, 38.34], [-8.05, -6.97, 7.47], [-8.05, -4.64, 8.74], [-8.05, -4.65, 11.53], [0.0, 0.0, 12.8], [-8.05, 4.65, 15.92], [0.0, 0.0, 17.19], [0.0, 0.0, 19.98], [-8.05, 4.65, 21.25], [0.0, 0.0, 24.37], [-8.05, -4.65, 25.64], [-8.05, -4.65, 28.42], [0.0, 0.0, 29.69], [-8.05, 4.65, 32.81], [-10.02, 3.48, 34.12], [-1.1, -0.3, 36.73], [-7.12, -5.96, 38.18], [-2.01, 3.49, 7.47], [-2.01, 5.82, 8.74], [-2.01, 5.81, 11.53], [-2.01, 3.49, 12.8], [-8.05, -2.32, 15.92], [-2.01, 3.49, 17.19], [-2.01, 3.49, 19.98], [-8.05, -2.32, 21.25], [-2.01, 3.49, 24.37], [-2.01, 5.81, 25.64], [-2.01, 5.81, 28.42], [-2.01, 3.49, 29.69], [-8.05, -2.32, 32.81], [-2.0, 3.45, 34.18], [-1.98, 5.17, 36.51], [-1.4, 4.09, 39.14], [-4.02, 6.98, 7.47], [-2.01, -1.16, 8.74], [-2.01, -1.16, 11.53], [-4.03, 6.97, 12.8], [-2.01, 8.14, 15.92], [-4.03, 6.97, 17.19], [-4.03, 6.97, 19.98], [-2.01, 8.14, 21.25], [-4.03, 6.97, 24.37], [-2.01, -1.16, 25.64], [-2.01, -1.16, 28.42], [-4.03, 6.97, 29.69], [-2.01, 8.14, 32.81], [-4.0, 6.95, 34.07], [-4.89, 6.96, 36.79], [-3.28, 7.86, 38.87], [-6.4, -2.31, 53.01], [-5.4, 0.6, 51.71], [-3.38, -1.72, 50.79], [-6.4, -2.3, 49.64], [-5.39, 0.61, 48.32], [-3.38, -1.71, 47.21], [-6.4, -2.29, 46.06], [-5.47, 0.71, 44.65], [-3.34, -1.66, 43.96], [-6.2, -2.54, 42.59], [-5.85, 0.47, 41.04], [-3.05, -1.65, 40.53], [-7.41, 2.92, 53.01], [-6.4, 5.83, 51.71], [-4.39, 3.51, 50.79], [-7.41, 2.93, 49.64], [-6.4, 5.84, 48.32], [-4.38, 3.52, 47.21], [-7.4, 2.94, 46.06], [-6.5, 5.76, 44.57], [-4.15, 3.57, 43.6], [-7.37, 2.94, 42.89], [-6.22, 5.42, 40.97], [-3.68, 3.13, 39.93], [-2.38, 1.18, 53.01], [-1.37, 4.09, 51.71], [-7.41, -5.21, 50.79], [-2.37, 1.19, 49.64], [-1.37, 4.1, 48.32], [-7.4, -5.2, 47.21], [-2.37, 1.19, 46.06], [-1.35, 4.11, 45.31], [-7.7, -5.16, 43.66], [-2.5, 0.94, 42.18], [-1.48, 4.14, 42.23], [-7.5, -4.26, 40.1], [-3.38, 6.41, 53.01], [-2.38, 9.32, 51.71], [-8.42, 0.02, 50.79], [-3.38, 6.42, 49.64], [-2.37, 9.33, 48.32], [-8.41, 0.03, 47.21], [-3.38, 6.42, 46.06], [-2.23, 9.25, 44.58], [-8.46, -0.21, 43.59], [-3.42, 6.83, 42.37], [-9.76, 2.76, 40.54], [-9.29, -0.45, 39.96]], "relaxed_positions_A": [[-6.03, -3.48, 7.47], [-6.03, -1.16, 8.74], [-6.04, -1.16, 11.53], [-6.04, -3.49, 12.8], [-4.03, -2.32, 15.92], [-6.04, -3.49, 17.19], [-6.04, -3.49, 19.98], [-4.03, -2.32, 21.25], [-6.04, -3.49, 24.37], [-6.04, -1.16, 25.64], [-6.04, -1.16, 28.42], [-6.04, -3.49, 29.69], [-4.03, -2.32, 32.81], [-6.06, -3.49, 34.1], [-5.97, -3.02, 36.95], [-5.45, -2.61, 39.78], [-8.05, 0.01, 7.47], [-8.05, 2.33, 8.74], [-8.05, 2.32, 11.53], [-8.05, 0.0, 12.8], [-6.04, 1.16, 15.92], [-8.05, 0.0, 17.19], [-8.05, 0.0, 19.98], [-6.04, 1.16, 21.25], [-8.05, 0.0, 24.37], [-8.05, 2.32, 25.64], [-8.05, 2.32, 28.42], [-8.05, 0.0, 29.69], [-6.04, 1.16, 32.81], [-8.05, 0.03, 34.05], [-7.29, -0.51, 36.66], [-7.46, 1.23, 38.73], [-4.02, 0.01, 7.47], [-4.02, 2.33, 8.74], [-4.03, 2.32, 11.53], [-4.03, 0.0, 12.8], [-2.01, 1.16, 15.92], [-4.03, 0.0, 17.19], [-4.03, 0.0, 19.98], [-2.01, 1.16, 21.25], [-4.03, 0.0, 24.37], [-4.03, 2.32, 25.64], [-4.03, 2.32, 28.42], [-4.03, 0.0, 29.69], [-2.01, 1.16, 32.81], [-4.01, 0.04, 34.03], [-4.17, -0.48, 36.76], [-3.48, 0.63, 39.09], [-6.03, 3.49, 7.47], [-6.03, 5.82, 8.74], [-6.04, 5.81, 11.53], [-6.04, 3.49, 12.8], [-4.03, 4.65, 15.92], [-6.04, 3.49, 17.19], [-6.04, 3.49, 19.98], [-4.03, 4.65, 21.25], [-6.04, 3.49, 24.37], [-6.04, 5.81, 25.64], [-6.04, 5.81, 28.42], [-6.04, 3.49, 29.69], [-4.03, 4.65, 32.81], [-6.06, 3.48, 34.06], [-6.96, 3.31, 36.85], [-5.15, 4.66, 38.32], [-8.05, -6.97, 7.47], [-8.05, -4.64, 8.74], [-8.05, -4.65, 11.53], [0.0, 0.0, 12.8], [-8.05, 4.65, 15.92], [0.0, 0.0, 17.19], [0.0, 0.0, 19.98], [-8.05, 4.65, 21.25], [0.0, 0.0, 24.37], [-8.05, -4.65, 25.64], [-8.05, -4.65, 28.42], [0.0, 0.0, 29.69], [-8.05, 4.65, 32.81], [-10.03, 3.47, 34.12], [-1.14, -0.52, 36.69], [-7.2, -6.08, 38.09], [-2.01, 3.49, 7.47], [-2.01, 5.82, 8.74], [-2.01, 5.81, 11.53], [-2.01, 3.49, 12.8], [-8.05, -2.32, 15.92], [-2.01, 3.49, 17.19], [-2.01, 3.49, 19.98], [-8.05, -2.32, 21.25], [-2.01, 3.49, 24.37], [-2.01, 5.81, 25.64], [-2.01, 5.81, 28.42], [-2.01, 3.49, 29.69], [-8.05, -2.32, 32.81], [-2.01, 3.44, 34.19], [-1.88, 5.08, 36.57], [-1.4, 3.94, 39.11], [-4.02, 6.98, 7.47], [-2.01, -1.16, 8.74], [-2.01, -1.16, 11.53], [-4.03, 6.97, 12.8], [-2.01, 8.14, 15.92], [-4.03, 6.97, 17.19], [-4.03, 6.97, 19.98], [-2.01, 8.14, 21.25], [-4.03, 6.97, 24.37], [-2.01, -1.16, 25.64], [-2.01, -1.16, 28.42], [-4.03, 6.97, 29.69], [-2.01, 8.14, 32.81], [-4.0, 6.95, 34.09], [-5.04, 7.05, 36.75], [-3.21, 7.86, 38.77], [-6.34, -2.41, 52.91], [-5.33, 0.5, 51.61], [-3.32, -1.82, 50.69], [-6.33, -2.4, 49.54], [-5.32, 0.51, 48.23], [-3.31, -1.81, 47.11], [-6.33, -2.39, 45.96], [-5.35, 0.58, 44.66], [-3.28, -1.75, 43.85], [-6.15, -2.54, 42.54], [-5.77, 0.42, 41.01], [-3.04, -1.67, 40.44], [-7.34, 2.82, 52.91], [-6.34, 5.73, 51.61], [-4.32, 3.41, 50.69], [-7.34, 2.83, 49.54], [-6.33, 5.74, 48.23], [-4.32, 3.42, 47.11], [-7.33, 2.84, 45.96], [-6.39, 5.72, 44.62], [-4.21, 3.46, 43.57], [-7.27, 2.84, 42.8], [-6.18, 5.44, 41.0], [-3.78, 3.11, 39.94], [-2.31, 1.08, 52.91], [-1.3, 3.99, 51.61], [-7.34, -5.31, 50.69], [-2.31, 1.09, 49.54], [-1.3, 4.0, 48.23], [-7.33, -5.3, 47.11], [-2.3, 1.09, 45.96], [-1.28, 4.01, 45.13], [-7.47, -5.34, 43.63], [-2.4, 0.91, 42.26], [-1.38, 4.12, 42.0], [-7.43, -4.42, 40.06], [-3.32, 6.31, 52.91], [-2.31, 9.22, 51.61], [-8.35, -0.08, 50.69], [-3.31, 6.32, 49.54], [-2.3, 9.23, 48.23], [-8.34, -0.07, 47.11], [-3.31, 6.32, 45.96], [-2.24, 9.2, 44.64], [-8.35, -0.12, 43.59], [-3.35, 6.71, 42.37], [-9.65, 2.65, 40.54], [-9.21, -0.52, 39.74]], "largest_force_eV_per_A": 0.056}, "notes_on_the_results": {"warnings": ["The joined cell has rearranged, moving an atom of Se in InSe by 2.2 Å, and another search could end elsewhere.", "The crystals have begun to react or mix, and the values include that. These atoms have lost at least half of their shortest bonds to their own crystal, and are bonded to the other: 3 Se of InSe (from In to Mg)."]}, "run_times": ["structure search with the learned potential PET-MAD and D3 (160 atoms): 310 s on 16 vCPUs (AMD EPYC).", "r²SCAN+rVV10 potentials and edges of a bulk crystal in our DFT code (8 atoms): 7 s on 16 vCPUs (AMD EPYC).", "HSE06 band edges of a bulk crystal in our DFT code (8 atoms): 10 s on 16 vCPUs (AMD EPYC).", "r²SCAN+rVV10 relaxation of a slab in our DFT code, 3 runs (48 to 160 atoms): 128 to 1,238 s each on 16 vCPUs (AMD EPYC, Intel Xeon).", "r²SCAN+rVV10 single point of a slab in our DFT code (160 atoms): 558 s on 60 vCPUs (Intel Xeon).", "r²SCAN+rVV10 single point of a slab in our DFT code, 2 runs (48 to 112 atoms): 76 to 593 s each on 16 vCPUs (Intel Xeon)."]}